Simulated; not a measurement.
{"series": "Local modes of Si_Y–H_i in bixbyite Y₂O₃, by charge", "what_changes": "the charge", "about": "These values are gathered from the members' own records, and the series may have further members that aren't given here. A pair of members is compared in the methods that have both. The methods disagree on it if two put it in opposite orders, each by more than any stated margin, and it's otherwise too close to tell if one is within that margin. Signs are counted likewise. A percentage is null where the mean size is within the margin. Agreement between methods doesn't show that they're right.", "quantities": [{"quantity": "the harmonic wavenumber of the highest local vibrational mode of the defect's light atoms and their neighbours, in cm⁻¹", "methods_and_checks": ["Plane-wave PAW DFT in VASP, by finite displacements, in cells of 64 to 224 sites. Each method relaxes the defect itself, on one fixed lattice. A mode counts as local only outside the host's phonon bands, so a defect with none may still vibrate faster than one whose mode lies in a gap between them. Another method's value is for the mode that is highest in r²SCAN, though it may not be that method's own highest. It's r²SCAN's value times their ratio, which may be from a smaller cell or fewer k-points. A small v is a vacancy. For modes of H, r²SCAN passed a check against 43 measured lines, mostly stretches, in Si, Ge, III–V and II–VI compounds and oxides. Taking the anharmonic fundamental where one is given, it was 3.3% off on average and 12% at worst, and its changes between defects in one host were 15% off, with the right sign in all 61 that were over 3%. Ten of those stretches have only a harmonic value, which was 5% too high on average. With the same anharmonic shifts, HSE06 was about 4% off (mostly too high), PBEsol 6% (mostly too low) and RPBE 3%."], "members": [{"member": "0", "note": "In r²SCAN it lies 278% above the host's phonon bands. The light atom with the largest share is H (97%), which is nearest to Si at 1.45 Å. Its form may be metastable in r²SCAN.", "r²SCAN": 2342.0, "HSE06": 2349.0, "PBEsol": 2248.0, "RPBE": 2297.0}, {"member": "+2", "note": "In r²SCAN it lies 433% above the host's phonon bands. The light atom with the largest share is H (94%), which is nearest to O at 0.99 Å and Y at 2.34 Å.", "r²SCAN": 3299.0, "HSE06": 3387.0, "PBEsol": 3016.0, "RPBE": 3209.0}], "agreement": {"margin": 10.0, "all methods": {"on_each_member's_sign": {"agree": 2, "disagree": 0}, "on_each_pair's_order": {"agree": 1, "disagree": 0}}, "HSE06 against r²SCAN": {"on_each_member's_sign": {"agree": 2, "disagree": 0}, "on_each_pair's_order": {"agree": 1, "disagree": 0}, "mean_difference": 47.5, "mean_absolute_difference_as_percent_of_the_mean_size": 1.7, "mean_absolute_difference_in_changes_between_members_as_percent_of_their_mean_size": 8.5}, "PBEsol against r²SCAN": {"on_each_member's_sign": {"agree": 2, "disagree": 0}, "on_each_pair's_order": {"agree": 1, "disagree": 0}, "mean_difference": -188.0, "mean_absolute_difference_as_percent_of_the_mean_size": 6.7, "mean_absolute_difference_in_changes_between_members_as_percent_of_their_mean_size": 19.7}, "RPBE against r²SCAN": {"on_each_member's_sign": {"agree": 2, "disagree": 0}, "on_each_pair's_order": {"agree": 1, "disagree": 0}, "mean_difference": -67.5, "mean_absolute_difference_as_percent_of_the_mean_size": 2.4, "mean_absolute_difference_in_changes_between_members_as_percent_of_their_mean_size": 4.7}}}]}